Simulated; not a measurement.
{"series": "Single impacts of Ar at 15 eV on Si(100)-(2×1), with one F on each dimer atom, along the normal", "what_changes": "the aim", "about": "These values are gathered from the members' own records, and the series may have further members that aren't given here. A pair of members is compared in the methods that have both. The methods disagree on it if two put it in opposite orders, each by more than any stated margin, and it's otherwise too close to tell if one is within that margin. Signs are counted likewise. A percentage is null where the mean size is within the margin. Agreement between methods doesn't show that they're right.", "quantities": [{"quantity": "the share of its energy that the projectile takes away, in %", "methods_and_checks": ["Each value is from one trajectory of a neutral atom into a slab at rest, by Born–Oppenheimer dynamics in VASP in the functional that is named. It hasn't been checked against measurements. The periodic cells are small, which can change what leaves and the damage. Such cells were tested against much larger ones with Ar, on a learned potential. Where either cell lost an atom off its top, both lost as many in about 70%. The counts of broken bonds differed by 28% of their mean. Bonds are judged by distance."], "members": [{"member": "a point 0.1 Å from the highest Si atom", "note": "In r²SCAN: The Ar is reflected, and keeps 0.73 eV (4.9% of its energy). Nothing else leaves within 352 fs. Once relaxed, atoms of the slab that have moved by over 1 Å: 1 F (it began 1.5 Å above the host's top). The furthest move is 6.62 Å. Bonds between its remaining atoms that are broken: 1 Si–F and 1 Si–Si. New ones: 2 Si–F (1.76 to 1.78 Å).", "r²SCAN": 4.9}, {"member": "a point 0.1 Å from the highest atom, which is F", "note": "In r²SCAN: The Ar is reflected, and keeps 0.48 eV (3.2% of its energy). Nothing else leaves within 535 fs. Once relaxed, atoms of the slab that have moved by over 1 Å: 1 F (it began 1.5 Å above the host's top). The furthest move is 5.63 Å. Bonds between its remaining atoms that are broken: 1 Si–F. New ones: 1 Si–F (1.96 Å). Its own record lists a doubt.", "r²SCAN": 3.2}, {"member": "a point 0.1 Å from the middle of the widest gap between the top atoms", "note": "In r²SCAN: The Ar is reflected, and keeps 0.86 eV (5.7% of its energy). Nothing else leaves within 537 fs. Its own record lists a doubt.", "r²SCAN": 5.7}, {"member": "point 1 of an evenly scattered sequence", "note": "In r²SCAN: The Ar is reflected, and keeps 3.07 eV (20.5% of its energy). Nothing else leaves within 341 fs. No bond is left broken or new.", "r²SCAN": 20.5}]}, {"quantity": "the projectile's greatest depth beneath the host's highest atom, in Å", "methods_and_checks": ["Each value is from one trajectory of a neutral atom into a slab at rest, by Born–Oppenheimer dynamics in VASP in the functional that is named. It hasn't been checked against measurements."], "members": [{"member": "a point 0.1 Å from the highest Si atom", "r²SCAN": -1.35}, {"member": "a point 0.1 Å from the highest atom, which is F", "note": "Its own record lists a doubt.", "r²SCAN": -1.94}, {"member": "a point 0.1 Å from the middle of the widest gap between the top atoms", "note": "Its own record lists a doubt.", "r²SCAN": 1.17}, {"member": "point 1 of an evenly scattered sequence", "r²SCAN": 1.84}]}, {"quantity": "the greatest kinetic energy of any of the slab's atoms, in eV", "methods_and_checks": ["Each value is from one trajectory of a neutral atom into a slab at rest, by Born–Oppenheimer dynamics in VASP in the functional that is named. It hasn't been checked against measurements."], "members": [{"member": "a point 0.1 Å from the highest Si atom", "r²SCAN": 8.5}, {"member": "a point 0.1 Å from the highest atom, which is F", "note": "Its own record lists a doubt.", "r²SCAN": 6.25}, {"member": "a point 0.1 Å from the middle of the widest gap between the top atoms", "note": "Its own record lists a doubt.", "r²SCAN": 2.88}, {"member": "point 1 of an evenly scattered sequence", "r²SCAN": 1.7}]}, {"quantity": "the potential energy at the step with the greatest force on the projectile, in eV", "methods_and_checks": ["Single points in VASP on structures from one r²SCAN trajectory for each member, counted from the slab at rest and the projectile far away. All the methods share those structures, and what an impact leaves is partly chance, so their agreement doesn't make a jump between members a trend. No such energy has been checked against a measurement."], "members": [{"member": "a point 0.1 Å from the highest Si atom", "r²SCAN": 5.2, "r²SCAN+rVV10": 5.11, "PBEsol": 4.92, "RPBE": 5.51, "HSE06": 5.18}, {"member": "a point 0.1 Å from the highest atom, which is F", "note": "Its own record lists a doubt.", "r²SCAN": 6.58, "r²SCAN+rVV10": 6.5, "PBEsol": 6.25, "RPBE": 6.86}, {"member": "a point 0.1 Å from the middle of the widest gap between the top atoms", "note": "Its own record lists a doubt.", "r²SCAN": 9.02, "r²SCAN+rVV10": 8.83, "PBEsol": 8.21, "RPBE": 9.38}, {"member": "point 1 of an evenly scattered sequence", "r²SCAN": 7.98, "r²SCAN+rVV10": 7.77, "PBEsol": 7.17, "RPBE": 8.52}], "agreement": {"margin": 0.2, "all methods": {"on_each_member's_sign": {"agree": 4, "disagree": 0}, "on_each_pair's_order": {"agree": 6, "disagree": 0}}, "r²SCAN+rVV10 against r²SCAN": {"on_each_member's_sign": {"agree": 4, "disagree": 0}, "on_each_pair's_order": {"agree": 6, "disagree": 0}, "mean_difference": -0.143, "mean_absolute_difference_as_percent_of_the_mean_size": 2.0, "mean_absolute_difference_in_changes_between_members_as_percent_of_their_mean_size": 3.8}, "PBEsol against r²SCAN": {"on_each_member's_sign": {"agree": 4, "disagree": 0}, "on_each_pair's_order": {"agree": 6, "disagree": 0}, "mean_difference": -0.557, "mean_absolute_difference_as_percent_of_the_mean_size": 7.7, "mean_absolute_difference_in_changes_between_members_as_percent_of_their_mean_size": 16.1}, "RPBE against r²SCAN": {"on_each_member's_sign": {"agree": 4, "disagree": 0}, "on_each_pair's_order": {"agree": 6, "disagree": 0}, "mean_difference": 0.373, "mean_absolute_difference_as_percent_of_the_mean_size": 5.2, "mean_absolute_difference_in_changes_between_members_as_percent_of_their_mean_size": 6.5}}}, {"quantity": "the lasting energy of the relaxed slab and of all that left it, in eV", "methods_and_checks": ["Single points in VASP on structures from one r²SCAN trajectory for each member, counted from the slab at rest and the projectile far away. All the methods share those structures, and what an impact leaves is partly chance, so their agreement doesn't make a jump between members a trend. No such energy has been checked against a measurement. The periodic cells are small, which can change what leaves and the damage. Such cells were tested against much larger ones with Ar, on a learned potential. Where either cell lost an atom off its top, both lost as many in about 70%. The counts of broken bonds differed by 28% of their mean. Bonds are judged by distance."], "members": [{"member": "a point 0.1 Å from the highest Si atom", "note": "One k-point couples the damage to its periodic images, so each method's value includes +0.16 eV, by which a shifted 2×2 mesh changes r²SCAN's on the same structures.", "r²SCAN": 2.98, "r²SCAN+rVV10": 2.95, "PBEsol": 2.71, "RPBE": 2.94}, {"member": "a point 0.1 Å from the highest atom, which is F", "note": "One k-point couples the damage to its periodic images, so each method's value includes +0.04 eV, by which a shifted 2×2 mesh changes r²SCAN's on the same structures. Its own record lists a doubt.", "r²SCAN": 3.84, "r²SCAN+rVV10": 3.76, "PBEsol": 3.31, "RPBE": 3.8}, {"member": "a point 0.1 Å from the middle of the widest gap between the top atoms", "note": "It's left out, since a like impact left this same defect, but none when it was repeated in a larger cell. Its own record lists a doubt."}, {"member": "point 1 of an evenly scattered sequence", "note": "No bond is left broken or new."}], "agreement": {"margin": 0.3, "all methods": {"on_each_member's_sign": {"agree": 2, "disagree": 0}, "on_each_pair's_order": {"agree": 1, "disagree": 0}}, "r²SCAN+rVV10 against r²SCAN": {"on_each_member's_sign": {"agree": 2, "disagree": 0}, "on_each_pair's_order": {"agree": 1, "disagree": 0}, "mean_difference": -0.055, "mean_absolute_difference_as_percent_of_the_mean_size": 1.6, "mean_absolute_difference_in_changes_between_members_as_percent_of_their_mean_size": 5.8}, "PBEsol against r²SCAN": {"on_each_member's_sign": {"agree": 2, "disagree": 0}, "on_each_pair's_order": {"agree": 1, "disagree": 0}, "mean_difference": -0.4, "mean_absolute_difference_as_percent_of_the_mean_size": 11.7, "mean_absolute_difference_in_changes_between_members_as_percent_of_their_mean_size": 30.2}, "RPBE against r²SCAN": {"on_each_member's_sign": {"agree": 2, "disagree": 0}, "on_each_pair's_order": {"agree": 1, "disagree": 0}, "mean_difference": -0.04, "mean_absolute_difference_as_percent_of_the_mean_size": 1.2, "mean_absolute_difference_in_changes_between_members_as_percent_of_their_mean_size": 0.0}}}]}